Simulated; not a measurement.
{"formula": "Ca2GaNbO6", "space_group": "P2_1/c", "property": "phonon spectrum", "method": {"name": "harmonic phonons by finite displacements in r²SCAN", "program": "The DFT code for the forces and phonopy 4.13 for the interpolation, with our own scripts for the force constants and sums", "known_error": "In our tests of r²SCAN on insulators without moments, the highest optical frequency at Γ, without any longitudinal shift, was typically 1.3% from the measured one (91 crystals) and the entropy at 298 K 1.2% (62), with nine in ten within about 6 and 4%, but one soft polar mode was 30% too low."}, "notes": ["The force constants are from frozen waves at 8 distinct wavevectors, on a superlattice that is at least 10 Å across.", "The LO–TO splitting is from Born charges and ε∞ found by perturbation theory with r²SCAN.", "The sums over the modes are given whether or not the crystal survives to each temperature, and leave out anharmonicity and thermal expansion.", "An instability between the calculated wavevectors could be missed, as could a weak one to a uniform strain.", "The Debye temperature is that of a Debye spectrum with the same mean frequency, and can lie far from the usual one, which rests on the sound waves.", "The dispersion's lines are in the reciprocal axes of the conventional cell, and run from Γ up to the wave that doubles the primitive cell. A point with * is interpolated, which is least sure for the lowest branches, and can make a real mode imaginary. At ζ = 0 the longitudinal modes have their shift for that direction.", "Wavevectors q are in the reciprocal axes of the conventional cell.", "The remaining notes are on the crystal's structure and ground state.", "In a wide-gap oxide of Ti, V, Nb, Ta, Mo or W, the gap in r²SCAN is typically 0 to 15% below the measured edge of absorption, by our tests."], "values": {"has_imaginary_modes": false, "highest_frequency_cm-1": 807, "optical_frequencies_at_gamma_cm-1": [114, 127, 148, 151, 155, 164, 171, 173, 177, 186, 198, 200, 201, 209, 219, 222, 223, 230, 236, 237, 245, 255, 258, 273, 288, 288, 298, 309, 313, 330, 336, 338, 341, 344, 354, 356, 371, 377, 428, 429, 454, 456, 461, 468, 487, 523, 524, 531, 567, 578, 586, 592, 598, 599, 738, 778, 807], "frequencies_at_zone_boundary_cm-1": {"q = (0, 0, 1/2)": [86, 86, 92, 92, 144, 144, 158, 158, 165, 165, 183, 183, 193, 193, 201, 201, 215, 215, 224, 224, 236, 236, 239, 239, 268, 268, 274, 274, 286, 286, 324, 324, 332, 332, 344, 344, 357, 357, 364, 364, 439, 439, 442, 442, 466, 466, 475, 475, 525, 525, 562, 562, 573, 573, 594, 594, 752, 752, 797, 797], "q = (1/2, 1/2, 1/2)": [96, 96, 111, 111, 145, 145, 146, 146, 154, 154, 165, 165, 170, 170, 189, 189, 205, 205, 235, 235, 242, 242, 265, 265, 277, 277, 290, 290, 294, 294, 318, 318, 326, 326, 368, 368, 372, 372, 391, 391, 416, 416, 423, 423, 469, 469, 490, 490, 531, 531, 578, 578, 585, 585, 598, 598, 732, 732, 781, 781], "q = (1/2, 0, 0)": [96, 106, 113, 124, 131, 132, 139, 148, 153, 159, 161, 176, 192, 198, 209, 222, 222, 236, 236, 237, 241, 244, 246, 258, 264, 267, 269, 274, 288, 304, 311, 321, 330, 336, 336, 348, 374, 376, 378, 384, 385, 396, 420, 426, 455, 477, 484, 489, 507, 508, 508, 513, 592, 602, 604, 619, 768, 772, 792, 793], "q = (0, 1/2, 1/2)": [106, 106, 118, 118, 122, 122, 143, 143, 148, 148, 176, 176, 207, 207, 219, 219, 227, 227, 240, 240, 255, 255, 262, 262, 277, 277, 284, 284, 286, 286, 312, 312, 326, 326, 331, 331, 374, 374, 394, 394, 402, 402, 424, 424, 464, 464, 489, 489, 494, 494, 502, 502, 606, 606, 611, 611, 772, 772, 791, 791], "q = (1/2, 0, 1/2)": [109, 109, 114, 114, 138, 138, 144, 144, 156, 156, 168, 168, 197, 197, 207, 207, 216, 216, 229, 229, 244, 244, 253, 253, 263, 263, 274, 274, 304, 304, 319, 319, 328, 328, 352, 352, 359, 359, 384, 384, 405, 405, 426, 426, 468, 468, 487, 487, 500, 500, 554, 554, 591, 591, 604, 604, 757, 757, 792, 792], "q = (0, 1/2, 0)": [110, 110, 120, 120, 134, 134, 141, 141, 163, 163, 174, 174, 187, 187, 207, 207, 211, 211, 238, 238, 249, 249, 256, 256, 268, 268, 295, 295, 304, 304, 314, 314, 335, 335, 347, 347, 353, 353, 387, 387, 417, 417, 427, 427, 468, 468, 475, 475, 501, 501, 552, 552, 590, 590, 608, 608, 758, 758, 790, 790], "q = (1/2, 1/2, 0)": [121, 121, 124, 124, 135, 135, 144, 144, 149, 149, 160, 160, 176, 176, 182, 182, 232, 232, 237, 237, 238, 238, 247, 247, 288, 288, 295, 295, 305, 305, 317, 317, 353, 353, 357, 357, 365, 365, 394, 394, 404, 404, 412, 412, 474, 474, 480, 480, 511, 511, 580, 580, 589, 589, 593, 593, 751, 751, 780, 780]}, "dispersion_cm-1": {"(ζ, 0, 0)": {"ζ = 0": [0, 0, 0, 114, 128, 148, 151, 155, 164, 171, 173, 183, 186, 198, 200, 201, 210, 219, 222, 223, 236, 237, 245, 255, 258, 273, 288, 288, 298, 304, 309, 314, 330, 336, 338, 341, 349, 354, 369, 377, 428, 429, 454, 456, 461, 468, 487, 497, 523, 524, 531, 567, 578, 586, 592, 599, 738, 758, 778, 807], "ζ = 1/4*": [78, 83, 107, 124, 135, 143, 148, 153, 162, 166, 173, 182, 185, 193, 198, 203, 206, 210, 218, 227, 235, 239, 259, 266, 271, 276, 277, 287, 290, 299, 314, 323, 324, 330, 341, 345, 355, 364, 365, 380, 415, 421, 433, 441, 468, 473, 484, 496, 506, 506, 519, 556, 587, 589, 592, 604, 758, 764, 783, 802], "ζ = 1/2": [96, 106, 113, 124, 131, 132, 139, 148, 153, 159, 161, 176, 192, 198, 209, 222, 222, 236, 236, 237, 241, 244, 246, 258, 264, 267, 269, 274, 288, 304, 311, 321, 330, 336, 336, 348, 374, 376, 378, 384, 385, 396, 420, 426, 455, 477, 484, 489, 507, 508, 508, 513, 592, 602, 604, 619, 768, 772, 792, 793]}, "(0, ζ, 0)": {"ζ = 0": [0, 0, 0, 114, 127, 151, 151, 155, 165, 171, 173, 177, 186, 198, 200, 201, 209, 219, 223, 230, 236, 237, 240, 245, 255, 273, 287, 288, 297, 298, 313, 328, 330, 338, 341, 344, 354, 356, 371, 377, 422, 429, 454, 456, 458, 461, 487, 487, 523, 524, 531, 567, 586, 592, 598, 599, 738, 754, 778, 807], "ζ = 1/4*": [62, 70, 109, 123, 127, 145, 145, 153, 164, 167, 176, 178, 182, 186, 196, 201, 211, 213, 225, 234, 239, 246, 252, 255, 266, 273, 290, 293, 297, 304, 321, 324, 331, 331, 343, 347, 353, 355, 361, 401, 410, 417, 444, 450, 461, 464, 482, 483, 510, 510, 536, 563, 591, 594, 602, 603, 749, 756, 778, 804], "ζ = 1/2": [110, 110, 120, 120, 134, 134, 141, 141, 163, 163, 174, 174, 187, 187, 207, 207, 211, 211, 238, 238, 249, 249, 256, 256, 268, 268, 295, 295, 304, 304, 314, 314, 335, 335, 347, 347, 353, 353, 387, 387, 417, 417, 427, 427, 468, 468, 475, 475, 501, 501, 552, 552, 590, 590, 608, 608, 758, 758, 790, 790]}, "(0, 0, ζ)": {"ζ = 0": [0, 0, 0, 114, 128, 148, 155, 155, 164, 171, 173, 186, 193, 198, 200, 201, 210, 219, 222, 223, 231, 236, 245, 255, 258, 270, 288, 288, 292, 309, 311, 316, 330, 336, 338, 341, 354, 356, 371, 377, 427, 428, 454, 456, 461, 468, 477, 487, 523, 524, 531, 567, 578, 586, 596, 599, 738, 762, 778, 807], "ζ = 1/4*": [47, 51, 83, 108, 119, 147, 149, 156, 166, 178, 184, 192, 194, 197, 203, 204, 208, 209, 219, 221, 231, 234, 247, 248, 263, 264, 282, 286, 287, 301, 316, 321, 331, 334, 338, 346, 350, 360, 366, 374, 430, 431, 450, 454, 462, 467, 472, 484, 524, 527, 540, 569, 577, 582, 594, 596, 743, 759, 784, 805], "ζ = 1/2": [86, 86, 92, 92, 144, 144, 158, 158, 165, 165, 183, 183, 193, 193, 201, 201, 215, 215, 224, 224, 236, 236, 239, 239, 268, 268, 274, 274, 286, 286, 324, 324, 332, 332, 344, 344, 357, 357, 364, 364, 439, 439, 442, 442, 466, 466, 475, 475, 525, 525, 562, 562, 573, 573, 594, 594, 752, 752, 797, 797]}}, "density_of_states": {"bin_width_cm-1": 50, "percent_of_modes": [0, 2, 10, 12, 13, 11, 11, 8, 6, 7, 5, 6, 2, 0, 1, 6, 0]}, "mean_frequency_cm-1": 345, "mean_frequency_by_element_cm-1": {"Ca": 209, "Ga": 230, "Nb": 263, "O": 423}, "debye_temperature_of_the_mean_frequency_K": 662, "widest_gap_cm-1": 113, "branch_groups": [{"branches": 56, "range_cm-1": [0, 619], "kinetic_energy_percent": {"O": 58, "Ca": 21, "Ga": 11, "Nb": 10}}, {"branches": 4, "range_cm-1": [732, 807], "kinetic_energy_percent": {"O": 95}}], "zero_point_energy_meV_per_atom": 64.1, "vibrational_free_energy_meV_per_atom": {"50 K": 64, "100 K": 63, "200 K": 55, "298 K": 39, "600 K": -46, "1000 K": -215}, "vibrational_entropy_J_per_K_mol_atoms": {"50 K": 0.7, "100 K": 3.9, "200 K": 11.9, "298 K": 18.9, "600 K": 34.1, "1000 K": 46.3}, "isochoric_heat_capacity_J_per_K_mol_atoms": {"50 K": 2.1, "100 K": 7.6, "200 K": 15.6, "298 K": 19.5, "600 K": 23.3, "1000 K": 24.3}, "isochoric_specific_heat_at_298_K_J_per_g_K": 0.576, "mean_on_site_force_constant_N_per_m": {"Ca": 122, "Ga": 253, "Nb": 493, "O": 198}, "rms_displacement_along_one_axis_at_298_K_Å": {"Ca": 0.083, "Ga": 0.06, "Nb": 0.055, "O": 0.078}, "rms_displacement_along_one_axis_at_0_K_Å": {"Ca": 0.048, "Ga": 0.035, "Nb": 0.031, "O": 0.056}, "rms_displacement_by_axis_at_298_K_Å": {"Ca": {"a": 0.081, "b": 0.081, "c": 0.083}, "Ga": {"a": 0.061, "b": 0.06, "c": 0.059}, "Nb": {"a": 0.056, "b": 0.055, "c": 0.055}, "O": {"a": 0.077, "b": 0.078, "c": 0.078}}}, "structure": {"cell": {"a": 5.403, "b": 5.517, "c": 9.387, "beta": 124.96}, "sites": [["Ca", "4e", 0.2381, 0.0459, 0.7486], ["Ga", "2a", 0, 0, 0], ["Nb", "2d", 0.5, 0, 0.5], ["O", "4e", 0.1633, 0.2071, 0.4572], ["O", "4e", 0.2494, 0.7082, 0.4553], ["O", "4e", 0.3333, 0.0231, 0.2496]], "relaxed_in": "r²SCAN", "starting_structure": "a guess, made by putting other elements into a known structure and scaling its cell"}, "ground_state": {"method": "r²SCAN", "program": "dft", "energy_above_hull_meV_per_atom": 2, "magnetic_order": "none"}, "notes_on_the_results": {"notes": ["The optical frequencies at Γ are without the shift of the longitudinal modes, which takes none above the highest.", "The zone's boundary is listed only where a wave doubles the cell. The softest mode there has 34% of its kinetic energy on Nb, 23% on Ca, 23% on O and 21% on Ga, and moves the atoms mostly along a."]}, "run_times": {"this_property": ["r²SCAN single point, 37 runs (20 atoms, 64 k-points): 14 to 44 s each on 4 vCPUs, summing to 14 min.", "r²SCAN single point, 108 runs (40 atoms, 32 k-points): 9 to 36 s each on 16 vCPUs, summing to 40 min.", "r²SCAN DFPT permittivity and Born charges with their ground state (20 atoms, 36 k-points, further k-points of its own for the field's response): 26 s on 16 vCPUs (Intel Xeon).", "phonopy, phonon spectrum and thermal properties from given force constants (20 atoms): 16 s on 4 vCPUs (Intel Xeon).", "phonopy, phonon density of states from given force constants (20 atoms): 6 s on 4 vCPUs (Intel Xeon).", "phonopy, phonon dispersion from given force constants (20 atoms): 2 s on 4 vCPUs (Intel Xeon).", "Together these used 12 vCPU-hours."]}}